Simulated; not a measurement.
{"series": "Thermal ALD on Al₃Sc(111) with Al(N(CH3)2)3 and then H2", "what_changes": "the metal's precursor", "about": "These values are gathered from the members' own records, and the series may have further members that aren't given here. A pair of members is compared in the methods that have both. The methods disagree on it if two put it in opposite orders, each by more than any stated margin, and it's otherwise too close to tell if one is within that margin. Signs are counted likewise. A percentage is null where the mean size is within the margin. Agreement between methods doesn't show that they're right.", "quantities": [{"quantity": "the lowest temperature at which the precursor by itself goes on depositing its metal, or a carbide, nitride, oxide or phosphide of it, in K", "methods_and_checks": ["Our own mean-field simulations of thermal ALD on one face of the film, every 25 °C from 50 to 650 °C, with rate constants from plane-wave DFT: rev-vdW-DF2's structures and vibrations, and each functional's single points. Doses are 10 Pa of the precursor for 2 s and 100 Pa of each co-reactant for 10 s. optB88-vdW is close kin to rev-vdW-DF2, and RPBE has no dispersion, which can give a molecule a false barrier to landing. The model has only the film's own surface and buries free carbon only where a quantity says so, so it can miss the decomposition that ends a real window. It assumes that by-products never return, so that an uphill cycle can run, that a dose of Si or B limits itself, and that just one layer of a compound film can react in a cycle, and mixes freely. It also assumes that H and a co-reactant's own species don't crowd the precursor's, though in DFT's layers they do. Many windows rest on that, so a note gives rev-vdW-DF2's value with shared crowding where it differs. Each cycle has its own list of steps, whose choice can change a carbon-bearing precursor's growth hundreds of times, and decide whether there is any. A full layer can jam, since a step's products need their whole size in it, which can give a false lack of growth. Growth can be very sensitive to those sizes: making one residue 7% smaller cut one cycle's a hundredfold, and giving fragments that differ only in H their own sizes, in place of one, moved some onsets by over 200 K, in several functionals alike. Growth counts as the film's where it's near its composition, the precursor doesn't go on depositing with its residues, and no one foreign solid stays favoured, with over one atom a nm² of its foreign elements on the face, through all the doses (in unlimited growth, the precursor's) of the last cycle, or of most of the last ones where they swing. One usually is after some dose, so a real film may be impure. Growth doesn't count as self-limited where a longer dose of the precursor, or of a co-reactant with Al or Zn, was found to raise the deposit steeply, to several layers. All four functionals put every checked deposition from a halide, a carbonyl or RuO4 too far uphill, by about half of its enthalpy's mean size, so a lack of growth, or etching, may be false even where they agree. This model missed our pass mark against published processes (70% of each outcome right, and temperatures within 50 K, better than guessing their median and 75% in order). So did an earlier version, whose cases guided its changes. It ran at its own doses, on flat faces, and is fitted to no case, but wasn't built blind to any. Growth counted, self-limited or not, at any temperature that the paper tried, unless one foreign solid stayed favoured. The figures are rev-vdW-DF2's. Its new cases are too few for a pass. Of 6 processes that grew the metal, it grew it in 3, but all of those are just old cases with one more dose. In 6 that grew an oxide or a nitride, it grew no metal, but nothing else either. For 7 precursors, its temperatures of decomposition were a mean 219 K from the published ones (42% of the absolute temperature; +162 K with its sign), or 120 K (23%; +40 K) if their carbon can become graphite, against 85 K for guessing their median. Many of the published ones are only upper bounds, and one is disputed. On the old cases, which are no test of the changes, it grew the metal in 19 of the 24 that did (RPBE in 4, and rev-vdW-DF2 in 2 if every adsorbate crowds every other), and wrongly in 3 of the 11 that didn't. It was off by 78 K (16%; +58 K) in 18 lowest reported temperatures of growth, against 47 K for guessing, and by 267 K (50%; +255 K) in 8 of decomposition, or 126 K (24%; +37 K) with graphite, against 86 K. Temperatures outside 50 to 650 °C count as those ends, and without graphite 9 of the 15 precursors didn't decompose below 650 °C. Most of the processes that grew the metal burn the ligands of Ru, Rh or Ir, and none confirms the model's growth from a chloride, or of a silicide or an aluminide. The model also missed our pass mark on published processes for Co, Cu, Ni, Pt, W and four nitrides, with no silicide or aluminide among them. They were listed beforehand, but the model was then changed after runs on closely related cycles, and a few weren't calculated. In rev-vdW-DF2 it grew the metal in 13 of 15 that did (7 if every adsorbate crowds every other, and 4 in RPBE), though two of those were only a Cu precursor's own decomposition. The count stayed at 13 until more of nitrogen's steps were added, which made it 14, but that came after these results had been seen, so the gain is no test. It grew the metal in just 2 of 12 more that had been set aside as poorer tests. It grew a conducting nitride in 2 of 10 that did, and only from 450 °C. Of 28 that gave an oxide, another nitride or nothing, it wrongly grew the conductor in 11 (4 with that crowding), and nothing in 14. With O₂ or O₃ as the only co-reactant, all 12 processes of Co, Cu, Ni and W really gave oxides, but it gave the metal in 7. It was off by a mean 122 K (23% of the absolute temperature; +89 K with its sign) in 11 lowest reported temperatures of growth, most of all on the nitrides, against 79 K for guessing their median. In 11 temperatures of decomposition, many only bounds and none on Cu or Ni, it was off by 264 K (51%; +264 K), or 135 K (26%; +84 K) with graphite, against 66 K. Those figures count as 650 °C the 2 that didn't grow below that, and the 7 that didn't decompose (1 with graphite)."], "members": [{"member": "Sc(Me-amd)3", "note": "No temperature can be given in rev-vdW-DF2, r²SCAN+rVV10, optB88-vdW and RPBE. As the precursor lands, a ligand already lets go of much of its hold on the metal, so its binding includes that, and its first barriers aren't those of the whole molecule. Whether a search finds such a form is partly chance, and can make similar precursors' binding differ by over 2 eV. The precursor's carbon has no sink in the model's main runs, so any that stays shuts the face, and limits the growth by assumption. A lack of deposition by the precursor alone, or a window's upper end, is therefore no sign that it's stable. In the other limit, if its carbon can also become graphite with no barrier, which may be too easy, the precursor alone first goes on depositing at 625 °C in rev-vdW-DF2. Only bare C atoms and chains become graphite, so any other fragments can jam the face, and delay that by over 100 K. Near or below the simulated amounts of C* and N*, DFT's layers rebuild the face or react, so their saturation is unsure, and a real face may go on reacting."}, {"member": "Sc(Me-amd)Cp2", "note": "No temperature can be given in rev-vdW-DF2, r²SCAN+rVV10, optB88-vdW and RPBE. The precursor's carbon has no sink in the model's main runs, so any that stays shuts the face, and limits the growth by assumption. A lack of deposition by the precursor alone, or a window's upper end, is therefore no sign that it's stable. In the other limit, if its carbon can also become graphite with no barrier, which may be too easy, the precursor alone first goes on depositing at 575 °C in rev-vdW-DF2. Only bare C atoms and chains become graphite, so any other fragments can jam the face, and delay that by over 100 K. Near or below the simulated amounts of N*, DFT's layers rebuild the face or react, so their saturation is unsure, and a real face may go on reacting."}, {"member": "Sc(MeCp)3", "note": "No temperature can be given in rev-vdW-DF2, r²SCAN+rVV10 and RPBE. With shared crowding, 673 K. Any metal from the precursor by itself grows at this compound face's rates, though it would soon cover the face, so such growth may be false. As the precursor lands, a ligand already lets go of much of its hold on the metal, so its binding includes that, and its first barriers aren't those of the whole molecule. Whether a search finds such a form is partly chance, and can make similar precursors' binding differ by over 2 eV. The precursor's carbon has no sink in the model's main runs, so any that stays shuts the face, and limits the growth by assumption. A lack of deposition by the precursor alone, or a window's upper end, is therefore no sign that it's stable. In the other limit, if its carbon can also become graphite with no barrier, which may be too easy, the precursor alone first goes on depositing at 375 °C in rev-vdW-DF2. Only bare C atoms and chains become graphite, so any other fragments can jam the face, and delay that by over 100 K. Near or below the simulated amounts of C*, DFT's layers rebuild the face or react, so their saturation is unsure, and a real face may go on reacting.", "optB88-vdW": 698.0}, {"member": "Sc(N(CH3)2)3", "note": "No temperature can be given in rev-vdW-DF2, r²SCAN+rVV10 and optB88-vdW. With shared crowding, 823 K. Any metal from the precursor by itself grows at this compound face's rates, though it would soon cover the face, so such growth may be false. The precursor's carbon has no sink in the model's main runs, so any that stays shuts the face, and limits the growth by assumption. A lack of deposition by the precursor alone, or a window's upper end, is therefore no sign that it's stable. In the other limit, if its carbon can also become graphite with no barrier, which may be too easy, the precursor alone first goes on depositing at 550 °C in rev-vdW-DF2. Only bare C atoms and chains become graphite, so any other fragments can jam the face, and delay that by over 100 K. Near or below the simulated amounts of C* and N*, DFT's layers rebuild the face or react, so their saturation is unsure, and a real face may go on reacting.", "RPBE": 473.0}, {"member": "Sc(acac)3", "note": "No temperature can be given in rev-vdW-DF2, r²SCAN+rVV10, optB88-vdW and RPBE. The precursor's carbon has no sink in the model's main runs, so any that stays shuts the face, and limits the growth by assumption. A lack of deposition by the precursor alone, or a window's upper end, is therefore no sign that it's stable. In the other limit, if its carbon can also become graphite with no barrier, which may be too easy, the precursor alone still stops up to 650 °C in rev-vdW-DF2. Other residues, or fragments that don't reach bare C, can still shut the face, so that is no sign of stability either. Near or below the simulated amounts of O*, DFT's layers rebuild the face or react, so their saturation is unsure, and a real face may go on reacting."}, {"member": "ScBr3", "note": "None up to 923 K in rev-vdW-DF2, r²SCAN+rVV10, optB88-vdW and RPBE. In rev-vdW-DF2 ScBr3's dose is over 10,000 times its vapour pressure at 50 to 325 °C, so it would probably just condense there. The model doesn't let it, so any growth there may be false."}, {"member": "ScCl3", "note": "None up to 923 K in rev-vdW-DF2, r²SCAN+rVV10, optB88-vdW and RPBE. In rev-vdW-DF2 ScCl3's dose is over 10,000 times its vapour pressure at 50 to 350 °C, so it would probably just condense there. The model doesn't let it, so any growth there may be false."}, {"member": "ScCp2Cl", "note": "No temperature can be given in rev-vdW-DF2, r²SCAN+rVV10, optB88-vdW and RPBE. The precursor's carbon has no sink in the model's main runs, so any that stays shuts the face, and limits the growth by assumption. A lack of deposition by the precursor alone, or a window's upper end, is therefore no sign that it's stable. In the other limit, if its carbon can also become graphite with no barrier, which may be too easy, the precursor alone first goes on depositing at 350 °C in rev-vdW-DF2. Only bare C atoms and chains become graphite, so any other fragments can jam the face, and delay that by over 100 K."}, {"member": "ScCp3", "note": "No temperature can be given in rev-vdW-DF2, r²SCAN+rVV10, optB88-vdW and RPBE. As the precursor lands, a ligand already lets go of much of its hold on the metal, so its binding includes that, and its first barriers aren't those of the whole molecule. Whether a search finds such a form is partly chance, and can make similar precursors' binding differ by over 2 eV. The precursor's carbon has no sink in the model's main runs, so any that stays shuts the face, and limits the growth by assumption. A lack of deposition by the precursor alone, or a window's upper end, is therefore no sign that it's stable. In the other limit, if its carbon can also become graphite with no barrier, which may be too easy, the precursor alone first goes on depositing at 350 °C in rev-vdW-DF2. Only bare C atoms and chains become graphite, so any other fragments can jam the face, and delay that by over 100 K."}, {"member": "ScI3", "note": "None up to 923 K in rev-vdW-DF2, r²SCAN+rVV10, optB88-vdW and RPBE. In rev-vdW-DF2 ScI3's dose is over 10,000 times its vapour pressure at 50 to 325 °C, so it would probably just condense there. The model doesn't let it, so any growth there may be false."}]}, {"quantity": "the lowest temperature at which one dose of the precursor by itself leaves a C atom a nm² in broken ligands, in K", "methods_and_checks": ["Our own mean-field simulations of thermal ALD on one face of the film, every 25 °C from 50 to 650 °C, with rate constants from plane-wave DFT: rev-vdW-DF2's structures and vibrations, and each functional's single points. Doses are 10 Pa of the precursor for 2 s and 100 Pa of each co-reactant for 10 s. optB88-vdW is close kin to rev-vdW-DF2, and RPBE has no dispersion, which can give a molecule a false barrier to landing. The model has only the film's own surface and buries free carbon only where a quantity says so, so it can miss the decomposition that ends a real window. It assumes that by-products never return, so that an uphill cycle can run, that a dose of Si or B limits itself, and that just one layer of a compound film can react in a cycle, and mixes freely. It also assumes that H and a co-reactant's own species don't crowd the precursor's, though in DFT's layers they do. Many windows rest on that, so a note gives rev-vdW-DF2's value with shared crowding where it differs. Each cycle has its own list of steps, whose choice can change a carbon-bearing precursor's growth hundreds of times, and decide whether there is any. A full layer can jam, since a step's products need their whole size in it, which can give a false lack of growth. Growth can be very sensitive to those sizes: making one residue 7% smaller cut one cycle's a hundredfold, and giving fragments that differ only in H their own sizes, in place of one, moved some onsets by over 200 K, in several functionals alike. Growth counts as the film's where it's near its composition, the precursor doesn't go on depositing with its residues, and no one foreign solid stays favoured, with over one atom a nm² of its foreign elements on the face, through all the doses (in unlimited growth, the precursor's) of the last cycle, or of most of the last ones where they swing. One usually is after some dose, so a real film may be impure. Growth doesn't count as self-limited where a longer dose of the precursor, or of a co-reactant with Al or Zn, was found to raise the deposit steeply, to several layers. All four functionals put every checked deposition from a halide, a carbonyl or RuO4 too far uphill, by about half of its enthalpy's mean size, so a lack of growth, or etching, may be false even where they agree. This model missed our pass mark against published processes (70% of each outcome right, and temperatures within 50 K, better than guessing their median and 75% in order). So did an earlier version, whose cases guided its changes. It ran at its own doses, on flat faces, and is fitted to no case, but wasn't built blind to any. Growth counted, self-limited or not, at any temperature that the paper tried, unless one foreign solid stayed favoured. The figures are rev-vdW-DF2's. Its new cases are too few for a pass. Of 6 processes that grew the metal, it grew it in 3, but all of those are just old cases with one more dose. In 6 that grew an oxide or a nitride, it grew no metal, but nothing else either. For 7 precursors, its temperatures of decomposition were a mean 219 K from the published ones (42% of the absolute temperature; +162 K with its sign), or 120 K (23%; +40 K) if their carbon can become graphite, against 85 K for guessing their median. Many of the published ones are only upper bounds, and one is disputed. On the old cases, which are no test of the changes, it grew the metal in 19 of the 24 that did (RPBE in 4, and rev-vdW-DF2 in 2 if every adsorbate crowds every other), and wrongly in 3 of the 11 that didn't. It was off by 78 K (16%; +58 K) in 18 lowest reported temperatures of growth, against 47 K for guessing, and by 267 K (50%; +255 K) in 8 of decomposition, or 126 K (24%; +37 K) with graphite, against 86 K. Temperatures outside 50 to 650 °C count as those ends, and without graphite 9 of the 15 precursors didn't decompose below 650 °C. Most of the processes that grew the metal burn the ligands of Ru, Rh or Ir, and none confirms the model's growth from a chloride, or of a silicide or an aluminide. The model also missed our pass mark on published processes for Co, Cu, Ni, Pt, W and four nitrides, with no silicide or aluminide among them. They were listed beforehand, but the model was then changed after runs on closely related cycles, and a few weren't calculated. In rev-vdW-DF2 it grew the metal in 13 of 15 that did (7 if every adsorbate crowds every other, and 4 in RPBE), though two of those were only a Cu precursor's own decomposition. The count stayed at 13 until more of nitrogen's steps were added, which made it 14, but that came after these results had been seen, so the gain is no test. It grew the metal in just 2 of 12 more that had been set aside as poorer tests. It grew a conducting nitride in 2 of 10 that did, and only from 450 °C. Of 28 that gave an oxide, another nitride or nothing, it wrongly grew the conductor in 11 (4 with that crowding), and nothing in 14. With O₂ or O₃ as the only co-reactant, all 12 processes of Co, Cu, Ni and W really gave oxides, but it gave the metal in 7. It was off by a mean 122 K (23% of the absolute temperature; +89 K with its sign) in 11 lowest reported temperatures of growth, most of all on the nitrides, against 79 K for guessing their median. In 11 temperatures of decomposition, many only bounds and none on Cu or Ni, it was off by 264 K (51%; +264 K), or 135 K (26%; +84 K) with graphite, against 66 K. Those figures count as 650 °C the 2 that didn't grow below that, and the 7 that didn't decompose (1 with graphite)."], "members": [{"member": "Sc(Me-amd)3", "note": "None up to 923 K in RPBE. Perhaps lower in rev-vdW-DF2, r²SCAN+rVV10 and optB88-vdW. As the precursor lands, a ligand already lets go of much of its hold on the metal, so its binding includes that, and its first barriers aren't those of the whole molecule. Whether a search finds such a form is partly chance, and can make similar precursors' binding differ by over 2 eV. The precursor's carbon has no sink in the model's main runs, so any that stays shuts the face, and limits the growth by assumption. A lack of deposition by the precursor alone, or a window's upper end, is therefore no sign that it's stable. In the other limit, if its carbon can also become graphite with no barrier, which may be too easy, the precursor alone first goes on depositing at 625 °C in rev-vdW-DF2. Only bare C atoms and chains become graphite, so any other fragments can jam the face, and delay that by over 100 K. Near or below the simulated amounts of C* and N*, DFT's layers rebuild the face or react, so their saturation is unsure, and a real face may go on reacting.", "rev-vdW-DF2": 323.0, "r²SCAN+rVV10": 323.0, "optB88-vdW": 323.0}, {"member": "Sc(Me-amd)Cp2", "note": "None up to 923 K in RPBE. Perhaps lower in rev-vdW-DF2, r²SCAN+rVV10 and optB88-vdW. The precursor's carbon has no sink in the model's main runs, so any that stays shuts the face, and limits the growth by assumption. A lack of deposition by the precursor alone, or a window's upper end, is therefore no sign that it's stable. In the other limit, if its carbon can also become graphite with no barrier, which may be too easy, the precursor alone first goes on depositing at 575 °C in rev-vdW-DF2. Only bare C atoms and chains become graphite, so any other fragments can jam the face, and delay that by over 100 K. Near or below the simulated amounts of N*, DFT's layers rebuild the face or react, so their saturation is unsure, and a real face may go on reacting.", "rev-vdW-DF2": 323.0, "r²SCAN+rVV10": 323.0, "optB88-vdW": 323.0}, {"member": "Sc(MeCp)3", "note": "None up to 923 K in RPBE. Any metal from the precursor by itself grows at this compound face's rates, though it would soon cover the face, so such growth may be false. As the precursor lands, a ligand already lets go of much of its hold on the metal, so its binding includes that, and its first barriers aren't those of the whole molecule. Whether a search finds such a form is partly chance, and can make similar precursors' binding differ by over 2 eV. The precursor's carbon has no sink in the model's main runs, so any that stays shuts the face, and limits the growth by assumption. A lack of deposition by the precursor alone, or a window's upper end, is therefore no sign that it's stable. In the other limit, if its carbon can also become graphite with no barrier, which may be too easy, the precursor alone first goes on depositing at 375 °C in rev-vdW-DF2. Only bare C atoms and chains become graphite, so any other fragments can jam the face, and delay that by over 100 K. Near or below the simulated amounts of C*, DFT's layers rebuild the face or react, so their saturation is unsure, and a real face may go on reacting.", "rev-vdW-DF2": 373.0, "r²SCAN+rVV10": 373.0, "optB88-vdW": 373.0}, {"member": "Sc(N(CH3)2)3", "note": "None up to 923 K in RPBE. Perhaps lower in rev-vdW-DF2, r²SCAN+rVV10 and optB88-vdW. Any metal from the precursor by itself grows at this compound face's rates, though it would soon cover the face, so such growth may be false. The precursor's carbon has no sink in the model's main runs, so any that stays shuts the face, and limits the growth by assumption. A lack of deposition by the precursor alone, or a window's upper end, is therefore no sign that it's stable. In the other limit, if its carbon can also become graphite with no barrier, which may be too easy, the precursor alone first goes on depositing at 550 °C in rev-vdW-DF2. Only bare C atoms and chains become graphite, so any other fragments can jam the face, and delay that by over 100 K. Near or below the simulated amounts of C* and N*, DFT's layers rebuild the face or react, so their saturation is unsure, and a real face may go on reacting.", "rev-vdW-DF2": 323.0, "r²SCAN+rVV10": 323.0, "optB88-vdW": 323.0}, {"member": "Sc(acac)3", "note": "None up to 923 K in RPBE. Perhaps lower in rev-vdW-DF2, r²SCAN+rVV10 and optB88-vdW. The precursor's carbon has no sink in the model's main runs, so any that stays shuts the face, and limits the growth by assumption. A lack of deposition by the precursor alone, or a window's upper end, is therefore no sign that it's stable. In the other limit, if its carbon can also become graphite with no barrier, which may be too easy, the precursor alone still stops up to 650 °C in rev-vdW-DF2. Other residues, or fragments that don't reach bare C, can still shut the face, so that is no sign of stability either. Near or below the simulated amounts of O*, DFT's layers rebuild the face or react, so their saturation is unsure, and a real face may go on reacting.", "rev-vdW-DF2": 323.0, "r²SCAN+rVV10": 323.0, "optB88-vdW": 323.0}, {"member": "ScCp2Cl", "note": "None up to 923 K in RPBE. Perhaps lower in rev-vdW-DF2 and r²SCAN+rVV10. The precursor's carbon has no sink in the model's main runs, so any that stays shuts the face, and limits the growth by assumption. A lack of deposition by the precursor alone, or a window's upper end, is therefore no sign that it's stable. In the other limit, if its carbon can also become graphite with no barrier, which may be too easy, the precursor alone first goes on depositing at 350 °C in rev-vdW-DF2. Only bare C atoms and chains become graphite, so any other fragments can jam the face, and delay that by over 100 K.", "rev-vdW-DF2": 323.0, "r²SCAN+rVV10": 323.0, "optB88-vdW": 348.0}, {"member": "ScCp3", "note": "None up to 923 K in RPBE. Perhaps lower in rev-vdW-DF2, r²SCAN+rVV10 and optB88-vdW. As the precursor lands, a ligand already lets go of much of its hold on the metal, so its binding includes that, and its first barriers aren't those of the whole molecule. Whether a search finds such a form is partly chance, and can make similar precursors' binding differ by over 2 eV. The precursor's carbon has no sink in the model's main runs, so any that stays shuts the face, and limits the growth by assumption. A lack of deposition by the precursor alone, or a window's upper end, is therefore no sign that it's stable. In the other limit, if its carbon can also become graphite with no barrier, which may be too easy, the precursor alone first goes on depositing at 350 °C in rev-vdW-DF2. Only bare C atoms and chains become graphite, so any other fragments can jam the face, and delay that by over 100 K.", "rev-vdW-DF2": 323.0, "r²SCAN+rVV10": 323.0, "optB88-vdW": 323.0}], "agreement": {"margin": 25.0, "all methods": {"on_each_member's_sign": {"agree": 7, "disagree": 0}, "on_each_pair's_order": {"agree": 5, "disagree": 0, "too_close_to_tell": 16}}, "r²SCAN+rVV10 against rev-vdW-DF2": {"on_each_member's_sign": {"agree": 7, "disagree": 0}, "on_each_pair's_order": {"agree": 6, "disagree": 0, "too_close_to_tell": 15}, "mean_difference": 0.0, "mean_absolute_difference_as_percent_of_the_mean_size": 0.0, "mean_absolute_difference_in_changes_between_members_as_percent_of_their_mean_size": null}, "optB88-vdW against rev-vdW-DF2": {"on_each_member's_sign": {"agree": 7, "disagree": 0}, "on_each_pair's_order": {"agree": 5, "disagree": 0, "too_close_to_tell": 16}, "mean_difference": 3.57, "mean_absolute_difference_as_percent_of_the_mean_size": 1.1, "mean_absolute_difference_in_changes_between_members_as_percent_of_their_mean_size": null}}}, {"quantity": "the lowest temperature at which the precursor by itself goes on depositing if its carbon can also become graphite with no barrier, in K", "methods_and_checks": ["Our own mean-field simulations of thermal ALD on one face of the film, every 25 °C from 50 to 650 °C, with rate constants from plane-wave DFT: rev-vdW-DF2's structures and vibrations, and each functional's single points. Doses are 10 Pa of the precursor for 2 s and 100 Pa of each co-reactant for 10 s. optB88-vdW is close kin to rev-vdW-DF2, and RPBE has no dispersion, which can give a molecule a false barrier to landing. The model has only the film's own surface and buries free carbon only where a quantity says so, so it can miss the decomposition that ends a real window. It assumes that by-products never return, so that an uphill cycle can run, that a dose of Si or B limits itself, and that just one layer of a compound film can react in a cycle, and mixes freely. It also assumes that H and a co-reactant's own species don't crowd the precursor's, though in DFT's layers they do. Many windows rest on that, so a note gives rev-vdW-DF2's value with shared crowding where it differs. Each cycle has its own list of steps, whose choice can change a carbon-bearing precursor's growth hundreds of times, and decide whether there is any. A full layer can jam, since a step's products need their whole size in it, which can give a false lack of growth. Growth can be very sensitive to those sizes: making one residue 7% smaller cut one cycle's a hundredfold, and giving fragments that differ only in H their own sizes, in place of one, moved some onsets by over 200 K, in several functionals alike. Growth counts as the film's where it's near its composition, the precursor doesn't go on depositing with its residues, and no one foreign solid stays favoured, with over one atom a nm² of its foreign elements on the face, through all the doses (in unlimited growth, the precursor's) of the last cycle, or of most of the last ones where they swing. One usually is after some dose, so a real film may be impure. Growth doesn't count as self-limited where a longer dose of the precursor, or of a co-reactant with Al or Zn, was found to raise the deposit steeply, to several layers. All four functionals put every checked deposition from a halide, a carbonyl or RuO4 too far uphill, by about half of its enthalpy's mean size, so a lack of growth, or etching, may be false even where they agree. This model missed our pass mark against published processes (70% of each outcome right, and temperatures within 50 K, better than guessing their median and 75% in order). So did an earlier version, whose cases guided its changes. It ran at its own doses, on flat faces, and is fitted to no case, but wasn't built blind to any. Growth counted, self-limited or not, at any temperature that the paper tried, unless one foreign solid stayed favoured. The figures are rev-vdW-DF2's. Its new cases are too few for a pass. Of 6 processes that grew the metal, it grew it in 3, but all of those are just old cases with one more dose. In 6 that grew an oxide or a nitride, it grew no metal, but nothing else either. For 7 precursors, its temperatures of decomposition were a mean 219 K from the published ones (42% of the absolute temperature; +162 K with its sign), or 120 K (23%; +40 K) if their carbon can become graphite, against 85 K for guessing their median. Many of the published ones are only upper bounds, and one is disputed. On the old cases, which are no test of the changes, it grew the metal in 19 of the 24 that did (RPBE in 4, and rev-vdW-DF2 in 2 if every adsorbate crowds every other), and wrongly in 3 of the 11 that didn't. It was off by 78 K (16%; +58 K) in 18 lowest reported temperatures of growth, against 47 K for guessing, and by 267 K (50%; +255 K) in 8 of decomposition, or 126 K (24%; +37 K) with graphite, against 86 K. Temperatures outside 50 to 650 °C count as those ends, and without graphite 9 of the 15 precursors didn't decompose below 650 °C. Most of the processes that grew the metal burn the ligands of Ru, Rh or Ir, and none confirms the model's growth from a chloride, or of a silicide or an aluminide. The model also missed our pass mark on published processes for Co, Cu, Ni, Pt, W and four nitrides, with no silicide or aluminide among them. They were listed beforehand, but the model was then changed after runs on closely related cycles, and a few weren't calculated. In rev-vdW-DF2 it grew the metal in 13 of 15 that did (7 if every adsorbate crowds every other, and 4 in RPBE), though two of those were only a Cu precursor's own decomposition. The count stayed at 13 until more of nitrogen's steps were added, which made it 14, but that came after these results had been seen, so the gain is no test. It grew the metal in just 2 of 12 more that had been set aside as poorer tests. It grew a conducting nitride in 2 of 10 that did, and only from 450 °C. Of 28 that gave an oxide, another nitride or nothing, it wrongly grew the conductor in 11 (4 with that crowding), and nothing in 14. With O₂ or O₃ as the only co-reactant, all 12 processes of Co, Cu, Ni and W really gave oxides, but it gave the metal in 7. It was off by a mean 122 K (23% of the absolute temperature; +89 K with its sign) in 11 lowest reported temperatures of growth, most of all on the nitrides, against 79 K for guessing their median. In 11 temperatures of decomposition, many only bounds and none on Cu or Ni, it was off by 264 K (51%; +264 K), or 135 K (26%; +84 K) with graphite, against 66 K. Those figures count as 650 °C the 2 that didn't grow below that, and the 7 that didn't decompose (1 with graphite)."], "members": [{"member": "Sc(Me-amd)3", "note": "No temperature can be given in r²SCAN+rVV10, optB88-vdW and RPBE. With shared crowding, 923 K. As the precursor lands, a ligand already lets go of much of its hold on the metal, so its binding includes that, and its first barriers aren't those of the whole molecule. Whether a search finds such a form is partly chance, and can make similar precursors' binding differ by over 2 eV. The precursor's carbon has no sink in the model's main runs, so any that stays shuts the face, and limits the growth by assumption. A lack of deposition by the precursor alone, or a window's upper end, is therefore no sign that it's stable. In the other limit, if its carbon can also become graphite with no barrier, which may be too easy, the precursor alone first goes on depositing at 625 °C in rev-vdW-DF2. Only bare C atoms and chains become graphite, so any other fragments can jam the face, and delay that by over 100 K. Near or below the simulated amounts of C* and N*, DFT's layers rebuild the face or react, so their saturation is unsure, and a real face may go on reacting.", "rev-vdW-DF2": 898.0}, {"member": "Sc(Me-amd)Cp2", "note": "No temperature can be given in r²SCAN+rVV10 and RPBE. The precursor's carbon has no sink in the model's main runs, so any that stays shuts the face, and limits the growth by assumption. A lack of deposition by the precursor alone, or a window's upper end, is therefore no sign that it's stable. In the other limit, if its carbon can also become graphite with no barrier, which may be too easy, the precursor alone first goes on depositing at 575 °C in rev-vdW-DF2. Only bare C atoms and chains become graphite, so any other fragments can jam the face, and delay that by over 100 K. Near or below the simulated amounts of N*, DFT's layers rebuild the face or react, so their saturation is unsure, and a real face may go on reacting.", "rev-vdW-DF2": 848.0, "optB88-vdW": 923.0}, {"member": "Sc(MeCp)3", "note": "No temperature can be given in RPBE. Any metal from the precursor by itself grows at this compound face's rates, though it would soon cover the face, so such growth may be false. As the precursor lands, a ligand already lets go of much of its hold on the metal, so its binding includes that, and its first barriers aren't those of the whole molecule. Whether a search finds such a form is partly chance, and can make similar precursors' binding differ by over 2 eV. The precursor's carbon has no sink in the model's main runs, so any that stays shuts the face, and limits the growth by assumption. A lack of deposition by the precursor alone, or a window's upper end, is therefore no sign that it's stable. In the other limit, if its carbon can also become graphite with no barrier, which may be too easy, the precursor alone first goes on depositing at 375 °C in rev-vdW-DF2. Only bare C atoms and chains become graphite, so any other fragments can jam the face, and delay that by over 100 K. Near or below the simulated amounts of C*, DFT's layers rebuild the face or react, so their saturation is unsure, and a real face may go on reacting.", "rev-vdW-DF2": 648.0, "r²SCAN+rVV10": 773.0, "optB88-vdW": 648.0}, {"member": "Sc(N(CH3)2)3", "note": "With shared crowding, 773 K. Any metal from the precursor by itself grows at this compound face's rates, though it would soon cover the face, so such growth may be false. The precursor's carbon has no sink in the model's main runs, so any that stays shuts the face, and limits the growth by assumption. A lack of deposition by the precursor alone, or a window's upper end, is therefore no sign that it's stable. In the other limit, if its carbon can also become graphite with no barrier, which may be too easy, the precursor alone first goes on depositing at 550 °C in rev-vdW-DF2. Only bare C atoms and chains become graphite, so any other fragments can jam the face, and delay that by over 100 K. Near or below the simulated amounts of C* and N*, DFT's layers rebuild the face or react, so their saturation is unsure, and a real face may go on reacting.", "rev-vdW-DF2": 823.0, "r²SCAN+rVV10": 923.0, "optB88-vdW": 873.0, "RPBE": 448.0}, {"member": "Sc(acac)3", "note": "No temperature can be given in rev-vdW-DF2, r²SCAN+rVV10, optB88-vdW and RPBE. The precursor's carbon has no sink in the model's main runs, so any that stays shuts the face, and limits the growth by assumption. A lack of deposition by the precursor alone, or a window's upper end, is therefore no sign that it's stable. In the other limit, if its carbon can also become graphite with no barrier, which may be too easy, the precursor alone still stops up to 650 °C in rev-vdW-DF2. Other residues, or fragments that don't reach bare C, can still shut the face, so that is no sign of stability either. Near or below the simulated amounts of O*, DFT's layers rebuild the face or react, so their saturation is unsure, and a real face may go on reacting."}, {"member": "ScCp2Cl", "note": "No temperature can be given in RPBE. With shared crowding, 648 K. The precursor's carbon has no sink in the model's main runs, so any that stays shuts the face, and limits the growth by assumption. A lack of deposition by the precursor alone, or a window's upper end, is therefore no sign that it's stable. In the other limit, if its carbon can also become graphite with no barrier, which may be too easy, the precursor alone first goes on depositing at 350 °C in rev-vdW-DF2. Only bare C atoms and chains become graphite, so any other fragments can jam the face, and delay that by over 100 K.", "rev-vdW-DF2": 623.0, "r²SCAN+rVV10": 698.0, "optB88-vdW": 623.0}, {"member": "ScCp3", "note": "No temperature can be given in RPBE. With shared crowding, 648 K. As the precursor lands, a ligand already lets go of much of its hold on the metal, so its binding includes that, and its first barriers aren't those of the whole molecule. Whether a search finds such a form is partly chance, and can make similar precursors' binding differ by over 2 eV. The precursor's carbon has no sink in the model's main runs, so any that stays shuts the face, and limits the growth by assumption. A lack of deposition by the precursor alone, or a window's upper end, is therefore no sign that it's stable. In the other limit, if its carbon can also become graphite with no barrier, which may be too easy, the precursor alone first goes on depositing at 350 °C in rev-vdW-DF2. Only bare C atoms and chains become graphite, so any other fragments can jam the face, and delay that by over 100 K.", "rev-vdW-DF2": 623.0, "r²SCAN+rVV10": 698.0, "optB88-vdW": 598.0}], "agreement": {"margin": 25.0, "all methods but RPBE": {"on_each_member's_sign": {"agree": 5, "disagree": 0}, "on_each_pair's_order": {"agree": 6, "disagree": 0, "too_close_to_tell": 4}}, "all methods": {"on_each_member's_sign": {"agree": 5, "disagree": 0}, "on_each_pair's_order": {"agree": 6, "disagree": 0, "too_close_to_tell": 4}}, "optB88-vdW against rev-vdW-DF2": {"on_each_member's_sign": {"agree": 5, "disagree": 0}, "on_each_pair's_order": {"agree": 6, "disagree": 0, "too_close_to_tell": 4}, "mean_difference": 20.0, "mean_absolute_difference_as_percent_of_the_mean_size": 4.2, "mean_absolute_difference_in_changes_between_members_as_percent_of_their_mean_size": 38.5}, "r²SCAN+rVV10 against rev-vdW-DF2": {"on_each_member's_sign": {"agree": 4, "disagree": 0}, "on_each_pair's_order": {"agree": 3, "disagree": 0, "too_close_to_tell": 3}, "mean_difference": 93.8, "mean_absolute_difference_as_percent_of_the_mean_size": 13.8, "mean_absolute_difference_in_changes_between_members_as_percent_of_their_mean_size": 28.0}}}, {"quantity": "the width of the film's window of self-limited growth up to 400 °C, in K (25 for each temperature in it)", "methods_and_checks": ["Our own mean-field simulations of thermal ALD on one face of the film, every 25 °C from 50 to 650 °C, with rate constants from plane-wave DFT: rev-vdW-DF2's structures and vibrations, and each functional's single points. Doses are 10 Pa of the precursor for 2 s and 100 Pa of each co-reactant for 10 s. optB88-vdW is close kin to rev-vdW-DF2, and RPBE has no dispersion, which can give a molecule a false barrier to landing. The model has only the film's own surface and buries free carbon only where a quantity says so, so it can miss the decomposition that ends a real window. It assumes that by-products never return, so that an uphill cycle can run, that a dose of Si or B limits itself, and that just one layer of a compound film can react in a cycle, and mixes freely. It also assumes that H and a co-reactant's own species don't crowd the precursor's, though in DFT's layers they do. Many windows rest on that, so a note gives rev-vdW-DF2's value with shared crowding where it differs. Each cycle has its own list of steps, whose choice can change a carbon-bearing precursor's growth hundreds of times, and decide whether there is any. A full layer can jam, since a step's products need their whole size in it, which can give a false lack of growth. Growth can be very sensitive to those sizes: making one residue 7% smaller cut one cycle's a hundredfold, and giving fragments that differ only in H their own sizes, in place of one, moved some onsets by over 200 K, in several functionals alike. Growth counts as the film's where it's near its composition, the precursor doesn't go on depositing with its residues, and no one foreign solid stays favoured, with over one atom a nm² of its foreign elements on the face, through all the doses (in unlimited growth, the precursor's) of the last cycle, or of most of the last ones where they swing. One usually is after some dose, so a real film may be impure. Growth doesn't count as self-limited where a longer dose of the precursor, or of a co-reactant with Al or Zn, was found to raise the deposit steeply, to several layers. All four functionals put every checked deposition from a halide, a carbonyl or RuO4 too far uphill, by about half of its enthalpy's mean size, so a lack of growth, or etching, may be false even where they agree. This model missed our pass mark against published processes (70% of each outcome right, and temperatures within 50 K, better than guessing their median and 75% in order). So did an earlier version, whose cases guided its changes. It ran at its own doses, on flat faces, and is fitted to no case, but wasn't built blind to any. Growth counted, self-limited or not, at any temperature that the paper tried, unless one foreign solid stayed favoured. The figures are rev-vdW-DF2's. Its new cases are too few for a pass. Of 6 processes that grew the metal, it grew it in 3, but all of those are just old cases with one more dose. In 6 that grew an oxide or a nitride, it grew no metal, but nothing else either. For 7 precursors, its temperatures of decomposition were a mean 219 K from the published ones (42% of the absolute temperature; +162 K with its sign), or 120 K (23%; +40 K) if their carbon can become graphite, against 85 K for guessing their median. Many of the published ones are only upper bounds, and one is disputed. On the old cases, which are no test of the changes, it grew the metal in 19 of the 24 that did (RPBE in 4, and rev-vdW-DF2 in 2 if every adsorbate crowds every other), and wrongly in 3 of the 11 that didn't. It was off by 78 K (16%; +58 K) in 18 lowest reported temperatures of growth, against 47 K for guessing, and by 267 K (50%; +255 K) in 8 of decomposition, or 126 K (24%; +37 K) with graphite, against 86 K. Temperatures outside 50 to 650 °C count as those ends, and without graphite 9 of the 15 precursors didn't decompose below 650 °C. Most of the processes that grew the metal burn the ligands of Ru, Rh or Ir, and none confirms the model's growth from a chloride, or of a silicide or an aluminide. The model also missed our pass mark on published processes for Co, Cu, Ni, Pt, W and four nitrides, with no silicide or aluminide among them. They were listed beforehand, but the model was then changed after runs on closely related cycles, and a few weren't calculated. In rev-vdW-DF2 it grew the metal in 13 of 15 that did (7 if every adsorbate crowds every other, and 4 in RPBE), though two of those were only a Cu precursor's own decomposition. The count stayed at 13 until more of nitrogen's steps were added, which made it 14, but that came after these results had been seen, so the gain is no test. It grew the metal in just 2 of 12 more that had been set aside as poorer tests. It grew a conducting nitride in 2 of 10 that did, and only from 450 °C. Of 28 that gave an oxide, another nitride or nothing, it wrongly grew the conductor in 11 (4 with that crowding), and nothing in 14. With O₂ or O₃ as the only co-reactant, all 12 processes of Co, Cu, Ni and W really gave oxides, but it gave the metal in 7. It was off by a mean 122 K (23% of the absolute temperature; +89 K with its sign) in 11 lowest reported temperatures of growth, most of all on the nitrides, against 79 K for guessing their median. In 11 temperatures of decomposition, many only bounds and none on Cu or Ni, it was off by 264 K (51%; +264 K), or 135 K (26%; +84 K) with graphite, against 66 K. Those figures count as 650 °C the 2 that didn't grow below that, and the 7 that didn't decompose (1 with graphite)."], "members": [{"member": "Sc(Me-amd)3", "note": "As the precursor lands, a ligand already lets go of much of its hold on the metal, so its binding includes that, and its first barriers aren't those of the whole molecule. Whether a search finds such a form is partly chance, and can make similar precursors' binding differ by over 2 eV. The precursor's carbon has no sink in the model's main runs, so any that stays shuts the face, and limits the growth by assumption. A lack of deposition by the precursor alone, or a window's upper end, is therefore no sign that it's stable. In the other limit, if its carbon can also become graphite with no barrier, which may be too easy, the precursor alone first goes on depositing at 625 °C in rev-vdW-DF2. Only bare C atoms and chains become graphite, so any other fragments can jam the face, and delay that by over 100 K. Growth counts as self-limited at 550 to 575 °C in rev-vdW-DF2; 625 °C in optB88-vdW, but may not be saturated, since at up to 100 K less the deposit rises steeply with a longer dose. At 250 °C in r²SCAN+rVV10, where no growth is given, Sc starts to deposit within 200 more cycles, though perhaps not as the pure film. A functional was run so long at one temperature at most, so growth may start late at others too. Near or below the simulated amounts of C* and N*, DFT's layers rebuild the face or react, so their saturation is unsure, and a real face may go on reacting.", "rev-vdW-DF2": 0.0, "r²SCAN+rVV10": 0.0, "optB88-vdW": 0.0, "RPBE": 0.0}, {"member": "Sc(Me-amd)Cp2", "note": "The precursor's carbon has no sink in the model's main runs, so any that stays shuts the face, and limits the growth by assumption. A lack of deposition by the precursor alone, or a window's upper end, is therefore no sign that it's stable. In the other limit, if its carbon can also become graphite with no barrier, which may be too easy, the precursor alone first goes on depositing at 575 °C in rev-vdW-DF2. Only bare C atoms and chains become graphite, so any other fragments can jam the face, and delay that by over 100 K. Near or below the simulated amounts of N*, DFT's layers rebuild the face or react, so their saturation is unsure, and a real face may go on reacting.", "rev-vdW-DF2": 0.0, "r²SCAN+rVV10": 0.0, "optB88-vdW": 0.0, "RPBE": 0.0}, {"member": "Sc(MeCp)3", "note": "Any metal from the precursor by itself grows at this compound face's rates, though it would soon cover the face, so such growth may be false. As the precursor lands, a ligand already lets go of much of its hold on the metal, so its binding includes that, and its first barriers aren't those of the whole molecule. Whether a search finds such a form is partly chance, and can make similar precursors' binding differ by over 2 eV. The precursor's carbon has no sink in the model's main runs, so any that stays shuts the face, and limits the growth by assumption. A lack of deposition by the precursor alone, or a window's upper end, is therefore no sign that it's stable. In the other limit, if its carbon can also become graphite with no barrier, which may be too easy, the precursor alone first goes on depositing at 375 °C in rev-vdW-DF2. Only bare C atoms and chains become graphite, so any other fragments can jam the face, and delay that by over 100 K. Growth counts as self-limited at 550 to 575 and 625 °C in rev-vdW-DF2; 650 °C in r²SCAN+rVV10; 625 to 650 °C in optB88-vdW, but may not be saturated, since at up to 100 K less the deposit rises steeply with a longer dose. Near or below the simulated amounts of C* and N*, DFT's layers rebuild the face or react, so their saturation is unsure, and a real face may go on reacting.", "rev-vdW-DF2": 0.0, "r²SCAN+rVV10": 0.0, "optB88-vdW": 0.0, "RPBE": 0.0}, {"member": "Sc(N(CH3)2)3", "note": "Any metal from the precursor by itself grows at this compound face's rates, though it would soon cover the face, so such growth may be false. The precursor's carbon has no sink in the model's main runs, so any that stays shuts the face, and limits the growth by assumption. A lack of deposition by the precursor alone, or a window's upper end, is therefore no sign that it's stable. In the other limit, if its carbon can also become graphite with no barrier, which may be too easy, the precursor alone first goes on depositing at 550 °C in rev-vdW-DF2. Only bare C atoms and chains become graphite, so any other fragments can jam the face, and delay that by over 100 K. Growth counts as self-limited at 550 to 575 °C in rev-vdW-DF2; 625 °C in optB88-vdW, but may not be saturated, since at up to 100 K less the deposit rises steeply with a longer dose. At 225 °C in r²SCAN+rVV10, where no growth is given, Sc starts to deposit within 200 more cycles, though perhaps not as the pure film. A functional was run so long at one temperature at most, so growth may start late at others too. Near or below the simulated amounts of C* and N*, DFT's layers rebuild the face or react, so their saturation is unsure, and a real face may go on reacting.", "rev-vdW-DF2": 0.0, "r²SCAN+rVV10": 0.0, "optB88-vdW": 0.0, "RPBE": 0.0}, {"member": "Sc(acac)3", "note": "The precursor's carbon has no sink in the model's main runs, so any that stays shuts the face, and limits the growth by assumption. A lack of deposition by the precursor alone, or a window's upper end, is therefore no sign that it's stable. In the other limit, if its carbon can also become graphite with no barrier, which may be too easy, the precursor alone still stops up to 650 °C in rev-vdW-DF2. Other residues, or fragments that don't reach bare C, can still shut the face, so that is no sign of stability either. Near or below the simulated amounts of N* and O*, DFT's layers rebuild the face or react, so their saturation is unsure, and a real face may go on reacting.", "rev-vdW-DF2": 0.0, "r²SCAN+rVV10": 0.0, "optB88-vdW": 0.0, "RPBE": 0.0}, {"member": "ScBr3", "note": "In rev-vdW-DF2 ScBr3's dose is over 10,000 times its vapour pressure at 50 to 325 °C, so it would probably just condense there. The model doesn't let it, so any growth there may be false. Near or below the simulated amounts of C* and N*, DFT's layers rebuild the face or react, so their saturation is unsure, and a real face may go on reacting.", "rev-vdW-DF2": 0.0, "r²SCAN+rVV10": 0.0, "optB88-vdW": 0.0, "RPBE": 0.0}, {"member": "ScCl3", "note": "In rev-vdW-DF2 ScCl3's dose is over 10,000 times its vapour pressure at 50 to 350 °C, so it would probably just condense there. The model doesn't let it, so any growth there may be false. Near or below the simulated amounts of C* and N*, DFT's layers rebuild the face or react, so their saturation is unsure, and a real face may go on reacting.", "rev-vdW-DF2": 0.0, "r²SCAN+rVV10": 0.0, "optB88-vdW": 0.0, "RPBE": 0.0}, {"member": "ScCp2Cl", "note": "The precursor's carbon has no sink in the model's main runs, so any that stays shuts the face, and limits the growth by assumption. A lack of deposition by the precursor alone, or a window's upper end, is therefore no sign that it's stable. In the other limit, if its carbon can also become graphite with no barrier, which may be too easy, the precursor alone first goes on depositing at 350 °C in rev-vdW-DF2. Only bare C atoms and chains become graphite, so any other fragments can jam the face, and delay that by over 100 K. Near or below the simulated amounts of N*, DFT's layers rebuild the face or react, so their saturation is unsure, and a real face may go on reacting.", "rev-vdW-DF2": 0.0, "r²SCAN+rVV10": 0.0, "optB88-vdW": 0.0, "RPBE": 0.0}, {"member": "ScCp3", "note": "As the precursor lands, a ligand already lets go of much of its hold on the metal, so its binding includes that, and its first barriers aren't those of the whole molecule. Whether a search finds such a form is partly chance, and can make similar precursors' binding differ by over 2 eV. The precursor's carbon has no sink in the model's main runs, so any that stays shuts the face, and limits the growth by assumption. A lack of deposition by the precursor alone, or a window's upper end, is therefore no sign that it's stable. In the other limit, if its carbon can also become graphite with no barrier, which may be too easy, the precursor alone first goes on depositing at 350 °C in rev-vdW-DF2. Only bare C atoms and chains become graphite, so any other fragments can jam the face, and delay that by over 100 K. At 350 to 375 °C in rev-vdW-DF2 the cycles don't settle, but swing, and their mean is given. Such swings need the model's uniform layer, and may not be real. Near or below the simulated amounts of N*, DFT's layers rebuild the face or react, so their saturation is unsure, and a real face may go on reacting.", "rev-vdW-DF2": 0.0, "r²SCAN+rVV10": 0.0, "optB88-vdW": 0.0, "RPBE": 0.0}, {"member": "ScI3", "note": "In rev-vdW-DF2 ScI3's dose is over 10,000 times its vapour pressure at 50 to 325 °C, so it would probably just condense there. The model doesn't let it, so any growth there may be false. Near or below the simulated amounts of C* and N*, DFT's layers rebuild the face or react, so their saturation is unsure, and a real face may go on reacting.", "rev-vdW-DF2": 0.0, "r²SCAN+rVV10": 0.0, "optB88-vdW": 0.0, "RPBE": 0.0}], "agreement": {"margin": 25.0, "all methods but RPBE": {"on_each_member's_sign": {"agree": 0, "disagree": 0, "too_close_to_tell": 10}, "on_each_pair's_order": {"agree": 0, "disagree": 0, "too_close_to_tell": 45}}, "all methods": {"on_each_member's_sign": {"agree": 0, "disagree": 0, "too_close_to_tell": 10}, "on_each_pair's_order": {"agree": 0, "disagree": 0, "too_close_to_tell": 45}}, "r²SCAN+rVV10 against rev-vdW-DF2": {"on_each_member's_sign": {"agree": 0, "disagree": 0, "too_close_to_tell": 10}, "on_each_pair's_order": {"agree": 0, "disagree": 0, "too_close_to_tell": 45}, "mean_difference": 0.0, "mean_absolute_difference_as_percent_of_the_mean_size": null, "mean_absolute_difference_in_changes_between_members_as_percent_of_their_mean_size": null}, "optB88-vdW against rev-vdW-DF2": {"on_each_member's_sign": {"agree": 0, "disagree": 0, "too_close_to_tell": 10}, "on_each_pair's_order": {"agree": 0, "disagree": 0, "too_close_to_tell": 45}, "mean_difference": 0.0, "mean_absolute_difference_as_percent_of_the_mean_size": null, "mean_absolute_difference_in_changes_between_members_as_percent_of_their_mean_size": null}, "RPBE against rev-vdW-DF2": {"on_each_member's_sign": {"agree": 0, "disagree": 0, "too_close_to_tell": 10}, "on_each_pair's_order": {"agree": 0, "disagree": 0, "too_close_to_tell": 45}, "mean_difference": 0.0, "mean_absolute_difference_as_percent_of_the_mean_size": null, "mean_absolute_difference_in_changes_between_members_as_percent_of_their_mean_size": null}}}]}